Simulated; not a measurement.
{"capacitor": "A film of polar (Pca2₁) Hf₀.₅Zr₀.₅O₂ (111), 6 cation planes thick, at the polar bulk's lattice, between Ru(0001) electrodes, polarised upwards, with one O vacancy just under cation plane 6 (by its place in the cubic fluorite), on a site that is threefold in the bulk", "model": "It's a periodic stack at 0 K, which starts as one domain with abrupt, coherent interfaces, though the search may move their outermost anions. One slab of the electrode joins the film's top to the next image's bottom, which shorts the capacitor. The cell's area is 45.3 Å², each plane has 4 of the film's cations, and the electrodes are strained onto it. The alloy is one ordered arrangement, with the same composition in every layer, so its gap can differ from a random alloy's. Unless a change is named, the film starts stoichiometric, with each face ending in a whole plane of O, one for each outermost cation. Its polar axis is at about 55° to its normal. Polarisation is counted from the cubic fluorite's, with every O kept between its two planes of cations.", "method": "Plane-wave PAW DFT in VASP 6.6.1 at 520 eV, with 4 irreducible k-points, Gaussian smearing of 0.15 eV and no spin. For each face the learned potential PET-MAD proposed structures, from a basin-hopping search of the registry and the outermost atoms' places, at one orientation of the electrode. Where it found several low ones, they were ranked by three DFT steps each, in a film of 4 cation planes whose middle was held as in the bulk. The whole stack's atoms and its third cell vector were then relaxed in r²SCAN+rVV10, with PET-MAD proposing the steps. Every other method is a single point on that structure. In that relaxed stack PET-MAD tried 2 anions to take. After three DFT steps its best starts had -1.05 eV (where the defect left its sort of site), 0.89 eV (from the unrelaxed site), -1.05 eV (where the defect left its sort of site), 0.00 eV and 0.01 eV (from the unrelaxed site) over the one that was relaxed in r²SCAN+rVV10, as a neutral cell. The defect repeats every 45 Å² (2.2×10¹⁴ cm⁻²), with its nearest image 7.1 Å away. A defect can trade electrons with the electrodes, and a charged one is then a sheet of charge, which can cost more than a dilute one would. The O goes to O₂ at 0 K, with no zero-point energy or correction of the molecule's binding. Where atoms took each other's sites, the defect is given where it ended. The emptied site is carried with the cation planes beside it. The bands' shifts are those of the electrostatic potential at the cations. A barrier is the distance from the Fermi level to the film's band edge, extrapolated to its outermost cations along the straight line of the electrostatic potential at its middle's atoms, whose slope is the field. In a polar (001) fluorite that line is fitted with a tail from each face, which falls to 31% a plane, so its field is the one that the middle would have without the faces' distortions. r²SCAN+rVV10's edges are those of a crystal that repeats the film's middle, on a Γ-centred mesh and without spin–orbit coupling. A layer's offset is null where it lacks a fifth or more of the bulk's anions.", "known_errors": "These energies have no measured values to be checked against. Faces of nearly the same energy can have very different barriers, and the search can miss a lower one. Between HfO₂, Hf₀.₅Zr₀.₅O₂ and ZrO₂ on one electrode, beyond the usual shift between those films, 30% of the barriers differed by over 0.25 eV (14% of their mean), and the worst by 2.5 eV, which can reverse the change on switching. So such a difference may come from the face that was found, and not from the film or electrode.", "numerical_checks": "The relaxation took 6 DFT points, and left a largest force of 0.016 eV/Å. A single point with spin ended with no moment over 0.05 µB.", "the_film's_bulk": {"lattice": "stress-free", "atoms_in_its_cell": 12, "that_cell's_r²SCAN+rVV10_edges_A": [5.245, 5.035, 5.057], "angles_deg": [90.0, 90.0, 90.0], "gaps_eV": {"r²SCAN+rVV10": 4.59, "PBEsol": 4.03, "LDA": 3.97, "RPBE": 4.14, "TASK": 5.33, "HSE06": 5.75}, "the_polar_phase's_r²SCAN+rVV10_polarisation_across_the_film_uC_per_cm2": 31.9, "its_PBEsol_optical_permittivity": 5.31}, "the_electrodes": {"crystal": "hcp Ru", "face": "Ru(0001)", "r²SCAN+rVV10_bulk_a_b_c_A": [2.699, 2.699, 4.255], "principal_strains_to_fit_the_film_percent": [2.6, -0.1], "atomic_planes": 6, "atoms_in_its_first_plane": {"Ru": 7}}, "energy_to_make_it_eV": {"r²SCAN+rVV10": 5.17, "PBEsol": 4.66, "LDA": 5.04, "RPBE": 4.35, "the_methods_agree_in_sign": "yes", "PBEsol_on_a_finer_k-mesh": 4.66}, "without_the_defect": {"outcome": "It stays polar, with 109% of the bulk's polarisation across its middle.", "r²SCAN+rVV10_barriers_at_the_bottom_and_top_eV": {"for_electrons": [1.82, 2.02], "for_holes": [2.77, 2.56]}, "r²SCAN+rVV10_upward_field_MV_per_cm": 1.4}, "r²SCAN+rVV10_surroundings": {"the_emptied_site": {"height_above_the_bottom_cation_plane_A": 13.47, "its_nearest_atoms_before_A": "Hf 2.00; Zr 2.11; Hf 2.24; O 2.49; O 2.56; O 2.67; O 2.78; O 2.80", "and_after_A": "O 2.04; Zr 2.16; O 2.21; Hf 2.23; Hf 2.43; O 2.44; O 2.71; O 2.74"}, "electrons_that_the_electrode's_own_atoms_gain_at_the_bottom_and_top_by_Bader": [0.09, 0.51], "cation_planes_from_the_bottom": {"height_A": [0.0, 2.97, 5.92, 8.87, 11.83, 14.84], "cations'_offset_above_their_layer's_anions_A": [0.13, 0.16, 0.15, 0.15, 0.14, 0.42], "that_offset_in_the_bulk_A": [0.17, 0.17, 0.17, 0.17, 0.17, 0.17], "states_at_the_Fermi_level_per_eV_and_cation": [0.091, 0.0055, 0.00032, 0.0007, 0.012, 0.15], "cations'_mean_Bader_charge_e": [2.56, 2.67, 2.67, 2.67, 2.65, 2.4], "that_offset_without_the_defect_A": [0.16, 0.19, 0.18, 0.18, 0.18, 0.23], "the_defect's_shift_of_the_bands_against_the_Fermi_level_eV": [-0.07, -0.19, -0.33, -0.43, -0.52, 0.02]}}, "r²SCAN+rVV10_structure": {"formula": "O47Hf12Zr12Ru42", "cell_A": [[-3.486, 6.227, 0.0], [-7.27, 0.0, 0.0], [1.63, 1.615, 30.725]], "only_these_atoms_are_printed": "those within 4.5 Å of the defect", "the_emptied_site_x_y_z_A": [-3.97, 2.81, 13.47], "atoms_x_y_z_A": "O -3.14 2.12 9.45; O -4.29 3.84 10.94; O -3.07 0.08 10.96; O -8.82 3.36 11.14; Hf -3.20 2.10 11.49; Zr -7.04 2.23 11.82; O -5.11 1.40 11.84; Zr -8.41 5.39 11.96; Hf -4.89 5.49 12.04; O -6.63 4.24 12.44; O -1.61 1.36 12.66; O -2.97 5.25 12.82; O -7.77 6.04 13.86; O -6.68 2.10 13.91; O -5.11 5.53 14.15; O -8.70 3.56 14.22; Hf -6.86 4.32 14.70; Zr -1.20 1.35 14.79; Zr -3.25 4.27 14.89; Hf -5.08 1.29 14.99; O -3.14 1.95 15.12; O -5.09 3.37 15.29; O -6.77 0.08 15.47; Ru -3.13 1.61 17.35; Ru -5.24 3.42 17.41"}, "run_times": ["r²SCAN+rVV10 relaxation of the film's bulk crystal in VASP (12 atoms): 830 s on 32 vCPUs (AMD EPYC).", "r²SCAN+rVV10, PBEsol, LDA, RPBE, TASK band edges of the film's bulk crystal in VASP (12 atoms): 117 s on 32 vCPUs (AMD EPYC).", "HSE06 band edges of the film's bulk crystal in VASP (12 atoms): 3,415 s on 32 vCPUs (AMD EPYC).", "r²SCAN+rVV10 Berry phases and PBEsol optical permittivity of the film's bulk crystal in VASP (12 atoms): 938 s on 32 vCPUs (AMD EPYC).", "r²SCAN+rVV10 relaxation of an electrode's bulk crystal in VASP (2 atoms): 217 s on 16 vCPUs (AMD EPYC).", "r²SCAN+rVV10 relaxation and single points of a molecule in VASP (2 atoms): 313 s on 16 vCPUs (AMD EPYC).", "search for an interface's structure with the learned potential PET-MAD, 2 runs (78 atoms): 348 to 415 s each on 32 vCPUs (AMD EPYC).", "first relaxation of a capacitor with the learned potential PET-MAD, 5 runs (90 to 114 atoms): 17 to 27 s each on 8 vCPUs (AMD EPYC, Intel Xeon).", "r²SCAN+rVV10 relaxation of a capacitor in VASP, with steps from PET-MAD, 11 runs (90 to 114 atoms): 1,007 to 3,447 s each on 32 vCPUs (AMD EPYC, Intel Xeon).", "search for a defect's site with the learned potential PET-MAD, 3 runs (114 atoms): 156 to 212 s each on 32 vCPUs (AMD EPYC, Intel Xeon).", "r²SCAN+rVV10 single point of a capacitor in VASP, with Bader charges by critic2, 2 runs (113 to 114 atoms): 701 to 2,201 s each on 32 vCPUs (AMD EPYC, Intel Xeon).", "PBEsol, LDA, RPBE single points of a capacitor in VASP, 2 runs (113 to 114 atoms): 815 to 1,049 s each on 32 vCPUs (AMD EPYC).", "PBEsol single point of a capacitor in VASP, 2 runs (113 to 114 atoms): 660 to 1,480 s each on 32 vCPUs (AMD EPYC).", "r²SCAN+rVV10 single point of a capacitor with spin in VASP, 2 runs (113 to 114 atoms): 1,820 to 3,016 s each on 32 vCPUs (AMD EPYC, Intel Xeon).", "TASK single point of a capacitor in VASP (114 atoms): 727 s on 32 vCPUs (Intel Xeon).", "r²SCAN+rVV10 band edges and Berry phase of a crystal that repeats the film's middle in VASP (12 atoms): 73 s on 32 vCPUs (AMD EPYC)."]}